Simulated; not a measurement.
{"formula": "Pt19Ge12", "space_group": "C2", "property": "plasma frequency and Fermi velocity", "method": {"name": "r²SCAN", "program": "The DFT code and BoltzTraP2 26.3.1", "known_error": "In our tests on 28 metals, its plasma frequencies missed the measured ones by 13% in the median and were mostly too high, most of all in the magnets Fe and FeSn, at 1.7 and 2.6 times the measured."}, "notes": ["BoltzTraP2 interpolated the bands from 814 irreducible k-points. The sums over the Fermi surface are at 300 K, without spin–orbit coupling. The plasma frequency is Drude's, unscreened. All electrons are taken to have one mean free path λ, which isn't calculated. Correlations that make electrons heavier are left out."], "caution": "The crystal's structure or ground state is in some doubt; see the notes after the results.", "values": {"plasma_frequency_eV": 2.37, "rms_fermi_velocity_1e5_m_per_s": 3.44, "resistivity_times_mean_free_path_1e-16_ohm_m2": 32.6, "lowest_plasma_frequency_eV": 1.99, "highest_plasma_frequency_eV": 2.6, "resistivity_times_mean_free_path_along_best_axis_1e-16_ohm_m2": 28.5, "resistivity_times_mean_free_path_along_worst_axis_1e-16_ohm_m2": 41.3}, "structure": {"cell": {"a": 12.199, "b": 6.926, "c": 12.207, "beta": 88.45}, "sites": [["Pt", "2a", 0, 0, 0], ["Pt", "4c", 0.0313, 0.2567, 0.8151], ["Pt", "4c", 0.0438, 0.6928, 0.6054], ["Pt", "4c", 0.041, 0.6541, 0.8858], ["Pt", "4c", 0.1605, 0.1766, 0.6199], ["Pt", "4c", 0.0946, 0.0615, 0.351], ["Pt", "4c", 0.1517, 0.7188, 0.2469], ["Pt", "4c", 0.1478, 0.4626, 0.4388], ["Pt", "4c", 0.2113, 0.987, 0.8945], ["Pt", "4c", 0.2182, 0.0757, 0.1297], ["Ge", "2a", 0, 0.3539, 0], ["Ge", "2b", 0, 0.2449, 0.5], ["Ge", "4c", 0.069, 0.9262, 0.7512], ["Ge", "4c", 0.179, 0.8371, 0.4814], ["Ge", "4c", 0.1501, 0.3625, 0.2426], ["Ge", "4c", 0.1576, 0.4916, 0.7238], ["Ge", "4c", 0.1676, 0.7514, 0.0419]], "relaxed_in": "r²SCAN", "starting_structure": "a guess, made by putting other elements into another crystal's structure, and relaxing or resizing it with learned potentials"}, "ground_state": {"method": "r²SCAN", "program": "dft", "energy_above_hull_meV_per_atom": 105, "magnetic_order": "none"}, "notes_on_the_results": {"notes": ["The plasma frequency is 2.60 eV along b, 2.46 at 12° from a and 1.99 at 12° from the normal to the ab plane, with a root mean square of 2.37. On their own k-mesh, these sums have 0.30 states per eV and atom at the Fermi level.", "The resistivity times λ is 28.5 × 10⁻¹⁶ Ω m² along b, 30.4 at 17° from a and 41.3 at 17° from the normal to the ab plane, with a harmonic mean of 32.6.", "The remaining notes are on the crystal's structure and ground state.", "The crystal's relaxation moved far from the starting structure."]}, "run_times": {"this_property": ["r²SCAN single point with band energies, 8 runs (31 atoms, 96 k-points): from 90 s (bands at 50 k-points) to 8.3 min (bands at 320 k-points) on 16 vCPUs (Intel Xeon), summing to 43 min.", "BoltzTraP2, band interpolation and Boltzmann transport, 4 runs (31 atoms, 10 bands): from 2 s (50 irreducible k-points) to 4 s (814 irreducible k-points) on 4 vCPUs (AMD EPYC), summing to 10 s.", "Together these used 12 vCPU-hours."]}}